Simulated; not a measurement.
{"film": "amorphous In–Ga–Zn oxide (In:Ga:Zn = 2:1:2)", "defect": "one added F", "series": "Added F atoms in amorphous In–Ga–Zn oxide (In:Ga:Zn = 2:1:2), from site to site", "method": "Plane-wave PAW DFT in our DFT code, at the one k-point (¼, ¼, ¼) and at the film's own fixed lattice. r²SCAN found the structures, with the middle of a smooth cutoff at 330 eV in the searches and then at 540 eV. HSE06, DD-PBE0 and HISS are single points at those structures, at 510 eV. DD-PBE0 has 1/ε∞ = 0.265 of exact exchange, by the film's calculated ε∞, and HISS is a double range-separated hybrid. An even number of electrons was relaxed without spin, and then tested for a lower magnetic state in r²SCAN, but not in the hybrids. \"HSE06, relaxed\" is no single point, but has each structure converged again in HSE06. At each charge DFT relaxed starting structures about the site. Where a first round of those gave a form of the wanted sort, with an even number of electrons, a learned potential proposed more. The lowest form of that sort was taken, which needn't be the lowest in the cell. Where hops were searched, it then settled, step by step, into any lower minimum that it reaches with its charge kept, either over less than 0.2 eV or, if that minimum is no hop away, by a way no higher than its lowest hop. The film wasn't annealed about it. Only the ion F⁻ was searched, between the film's atoms or in the place of an O that it pushes out. The first starts lay within about 3.5 Å of the chosen O, and were followed wherever they relaxed to. A hop moves the defect by over 1.5 Å, or changes which anions are bonded to each other. It keeps its charge all the way, and in r²SCAN has a barrier back of at least 0.15 eV. Ways on which the charge leaves for a band weren't aimed at, and don't count. A move of under 2.5 Å counts only if the ion both loses a metal and gains one. Changing places with an O was hardly searched. A hop may only cross the void that it's in, and leaving that can take several times as much, so the lowest doesn't show how mobile it is. A hop's barrier is r²SCAN's highest saddle over the start, with no zero-point energy or correction for images. Where it has several, those within 0.1 eV of that one were tested too, and some lower ones, as where its prefactor is large. Its rate adds the waiting time over any of them that lengthens the wait by a quarter or more in some method. An untested one may still be the slowest. A rate is along that one way, and counts no time in any minimum but the start. A hop's end may fall further. A single hop may be undone, so these aren't the activation energies of diffusion. Climbing-image nudged elastic bands (NEBs) ran towards the likeliest neighbouring minima. A saddle was sought at each hump, and any that converged was relaxed down both sides, until saddles, or NEBs with no hump, joined the two ends, or a few rounds had run. The lowest hops found are given, with each sort of end in turn. Rates are from harmonic transition-state theory with quantum modes and no thermal expansion, times Skodje and Truhlar's tunnelling factor for a parabolic barrier. A prefactor is one saddle's rate divided by exp(−barrier/kT), so it includes the zero-point energy, which the barrier leaves out. Every method's rate has r²SCAN's prefactor, in which any other mode within 15 cm⁻¹ of zero counts as 15. The modes are the whole cell's, at the lower cutoff. Structures and charges are r²SCAN's. A way that was still unjoined after a few rounds of NEBs was dropped, unless those put it under every joined hop, in which case more were run. In, Ga and Zn count as bonded to O, F or N within 2.65, 2.35 and 2.5 Å, and to Cl within 0.35 more. Two anions are bonded within 2.1 Å, or 2.3 with Cl. A metal's count of O leaves out an added O₂. Its bond to O is broken or made if it passes that length by 0.15 Å on both sides.", "film's_making": "The film is modelled by 7 cubic, periodic and stoichiometric cells of 161 atoms, with no surface and no hydrogen of their own. A learned potential cooled each from a melt, at 10 K/ps from 1,900 to 700 K, at no pressure. 1 more of this film's cells was dropped for beginning to crystallise. r²SCAN relaxed the cells to zero pressure, though a cube keeps a shear stress of about 1 GPa, and aged them: it put a vacancy (neutral, and +2) or a proton at each O, or a hydride beside each metal atom, relaxed, undid that and relaxed again, and kept any form that was over 0.04 eV lower with no O–O or metal–metal bond. A wider search can still find lower ones. A sputtered or ALD film isn't made so, and its structure may differ.", "known_errors": "At 14 sites of seven such defects in two compositions, r²SCAN's search was repeated with about twice the starts and paths. Two, of F and Cl in an O's place, found lower starts and hadn't ended. Of the others' 14 lowest barriers, eight stayed within 0.05 eV, and six fell, by 3 to 23%, so a lower hop is often missed. Converged again in cells four times as large, in r²SCAN at the lower cutoff, 13 barriers moved by 0.06 eV (root mean square; 4% of their mean), and one of them by about 20%. Another, which moves 26 atoms, didn't converge there. At the same structures, 94 r²SCAN barriers, none of them O₂'s, differed in VASP by 0.05 eV (root mean square; 4% of their mean), and the oxide ion's by 9%. Against the RPA at the same structures, 131 barriers of F, Cl, N₂ and the oxide ion differed by 8% in r²SCAN, 4% in HSE06, 5% in DD-PBE0 and 14% in HISS (root mean squares, over their mean of 1.3 eV). These defects' prefactors weren't tested, and nor was the harmonic approximation.", "lab_check": "We know of no measured barrier or rate that is surely this defect's, so these values are unchecked.", "cell": {"atoms": "In28 Ga14 Zn28 O91", "side_Å": 12.71, "film's_density_g/cm³": 6.03}, "site": "cell 2, site 106, an O that was chosen at random, apart from its cell's others", "charges": [{"charge": "−1", "start": {"it_is": "a fluoride ion", "its_anions": [{"atom": "F", "its_metals_(and_how_many_O_each_has)": "Zn at 2.03 Å (3 O), In at 2.26 Å (4 O), Zn at 2.48 Å (4 O)", "Bader_charge_e": -0.8}]}, "search": "21 relaxations at neighbouring places, 24 NEBs and 27 saddles, some of which may be the same", "hops": [{"hop": "F moves to another place", "its_move_Å": 4.89, "its_metals": {"kept": "none", "lost": "InZn2", "gained": "In2Zn"}, "saddles_on_the_way": 2, "film's_change": {"furthest_move": "F by 4.89 Å", "move_over_0.5_Å": "1 F, 1 Zn and 1 O", "bonds_made": "1 Zn–O"}, "saddle": {"its_unstable_mode_moves_most": "F", "its_anions": [{"atom": "F", "its_metals_(and_how_many_O_each_has)": "Zn at 2.06 Å (4 O), Zn at 2.40 Å (4 O)", "Bader_charge_e": -0.82}], "atoms_within_3.5_Å_of_the_moving_F_xyz": "F 0.00 0.00 0.00; Zn -1.31 -0.07 1.59; Zn -0.85 2.20 -0.43; O -2.35 -1.12 0.09; In -1.23 -2.06 -1.35; O 0.27 -1.19 -2.50; O 0.07 0.38 2.81; O -1.89 1.32 -1.82; O 0.65 2.83 0.51; O -2.27 1.60 1.00; O 2.61 -1.68 0.01; Zn -3.07 0.61 -0.47; Zn 0.98 2.02 2.33; In 2.36 -1.16 -1.99; In 2.52 2.15 -0.29; In 1.33 -2.83 1.14; O 2.74 1.19 1.48", "imaginary_wavenumber_cm⁻¹": 100}, "end": {"it_is": "a fluoride ion", "its_anions": [{"atom": "F", "its_metals_(and_how_many_O_each_has)": "Zn at 2.07 Å (4 O), In at 2.12 Å (5 O), In at 2.47 Å (5 O)", "Bader_charge_e": -0.8}]}, "end_over_the_start_eV": {"r²SCAN": -0.16, "HSE06": -0.11, "DD-PBE0": -0.12, "HISS": -0.12, "HSE06, relaxed": -0.12}, "barrier_eV": {"r²SCAN": 0.56, "HSE06": 0.61, "DD-PBE0": 0.62, "HISS": 0.69, "HSE06, relaxed": 0.61}, "barrier's_range_across_methods": {"eV": 0.13, "percent_of_their_mean": 21}, "zero-point_change_eV": -0.03, "rates": {"100 °C": {"prefactor_THz": 50.0, "log10_of_the_rate_per_second": {"r²SCAN": 6.1, "HSE06": 5.5, "DD-PBE0": 5.3, "HISS": 4.4, "HSE06, relaxed": 5.5}, "range_in_decades": 1.8}, "250 °C": {"prefactor_THz": 46.0, "log10_of_the_rate_per_second": {"r²SCAN": 8.3, "HSE06": 7.8, "DD-PBE0": 7.7, "HISS": 7.0, "HSE06, relaxed": 7.8}, "range_in_decades": 1.3}, "400 °C": {"prefactor_THz": 44.0, "log10_of_the_rate_per_second": {"r²SCAN": 9.5, "HSE06": 9.1, "DD-PBE0": 9.0, "HISS": 8.5, "HSE06, relaxed": 9.1}, "range_in_decades": 1.0}}}, {"hop": "F moves to another place", "its_move_Å": 4.46, "its_metals": {"kept": "In", "lost": "Zn2", "gained": "InZn"}, "saddles_on_the_way": 3, "film's_change": {"furthest_move": "F by 4.46 Å", "move_over_0.5_Å": "1 F, 9 O, 1 In, 2 Zn and 1 Ga", "bonds_broken": "3 In–O, 1 Ga–O and 4 Zn–O", "bonds_made": "2 In–O and 4 Zn–O"}, "saddle": {"its_unstable_mode_moves_most": "F", "its_anions": [{"atom": "F", "its_metals_(and_how_many_O_each_has)": "In at 2.14 Å (4 O), In at 2.32 Å (6 O)", "Bader_charge_e": -0.81}], "atoms_within_3.5_Å_of_the_moving_F_xyz": "F 0.00 0.00 0.00; In 0.68 1.78 -0.96; In 2.02 -0.98 0.57; O 2.45 0.88 -0.39; O -1.67 0.03 2.05; O 1.07 -2.28 -0.85; O -1.15 2.48 -0.08; Zn -1.19 1.85 1.75; O 0.45 -2.04 2.01; O 0.91 0.75 -2.80; In 0.65 -1.44 -2.72; In -0.32 -3.26 0.35; Ga -0.77 -1.09 3.13", "imaginary_wavenumber_cm⁻¹": 58}, "end": {"it_is": "a fluoride ion", "its_anions": [{"atom": "F", "its_metals_(and_how_many_O_each_has)": "Zn at 2.14 Å (4 O), In at 2.15 Å (5 O), In at 2.20 Å (4 O)", "Bader_charge_e": -0.79}]}, "end_over_the_start_eV": {"r²SCAN": 0.48, "HSE06": 0.33, "DD-PBE0": 0.3, "HISS": 0.1}, "barrier_eV": {"r²SCAN": 1.09, "HSE06": 1.01, "DD-PBE0": 0.99, "HISS": 0.83, "HSE06, relaxed": 1.01}, "barrier's_range_across_methods": {"eV": 0.27, "percent_of_their_mean": 27}, "zero-point_change_eV": 0.06, "rates": {"100 °C": {"prefactor_THz": 1.8, "log10_of_the_rate_per_second": {"r²SCAN": -2.5, "HSE06": -1.4, "DD-PBE0": -1.1, "HISS": 1.1, "HSE06, relaxed": -1.4}, "range_in_decades": 3.6}, "250 °C": {"prefactor_THz": 2.5, "log10_of_the_rate_per_second": {"r²SCAN": 1.9, "HSE06": 2.7, "DD-PBE0": 2.9, "HISS": 4.4, "HSE06, relaxed": 2.7}, "range_in_decades": 2.6}, "400 °C": {"prefactor_THz": 2.8, "log10_of_the_rate_per_second": {"r²SCAN": 4.3, "HSE06": 4.9, "DD-PBE0": 5.1, "HISS": 6.3, "HSE06, relaxed": 4.9}, "range_in_decades": 2.0}}, "notes": ["At the end, relaxing in HSE06 led to another structure, with a move of 0.9 Å, so that has no value.", "Much of the cell rearranges on the way, so its barrier and prefactor may depend strongly on the cell's size."]}], "barriers_of_the_other_hops_that_were_found,_in_r²SCAN_at_the_lower_cutoff_eV": [1.69, 1.84, 1.91, 2.3, 2.55], "notes": ["r²SCAN's search also met a minimum 0.16 eV under the start, with the defect 4.9 Å away and 3 of the atoms moved by over 0.5 Å."]}], "note_on_the_runs": "A run of rough relaxations has up to four, with the time of all and the steps of the longest.", "run_times": ["rough r²SCAN relaxations of a search, in our DFT code, 6 runs (162 atoms): 139 to 1,236 s each on 4 vCPUs (AMD EPYC, AMD EPYC 9755, Intel Xeon).", "rough r²SCAN bands, with their saddles and descents, in our DFT code, 24 runs (162 atoms): 491 to 4,286 s each on 4 vCPUs (AMD EPYC, Intel Xeon).", "r²SCAN saddle search and single point, in our DFT code, 2 runs (162 atoms): 248 to 279 s each on 8 vCPUs (AMD EPYC).", "single points in HSE06, DD-PBE0, HISS, with the search for lower states, in our DFT code, 4 runs (162 atoms): 39 to 42 s each on one H100.", "HSE06 saddle search and single point, in our DFT code, 2 runs (162 atoms): 28 to 30 s each on one H100.", "r²SCAN relaxation and single point, in our DFT code, 2 runs (162 atoms): 207 to 277 s each on 8 vCPUs (AMD EPYC, AMD EPYC 9755).", "HSE06 relaxation and single point, in our DFT code, 2 runs (162 atoms): 25 to 30 s each on one H100.", "the whole cell's rough r²SCAN force constants, by finite differences, in our DFT code, 3 runs (162 atoms): 182 to 214 s each on one H100."]}